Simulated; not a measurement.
{"formula": "Fr2TlAs", "space_group": "Amm2", "property": "band gap", "method": {"name": "HSE06, without phonons or spin–orbit coupling, but for the values that name the coupling", "program": "dft", "known_error": "In our tests on 27 semiconductors to which it gave under 1 eV, HSE06 missed the measured gap by 0.2 eV on average."}, "notes": ["HSE06's band edges were sought on its k-mesh, at points where the ground state's bands lie at or near their edges, and where its own levels pointed to a narrower gap. So a place that symmetry doesn't fix is usually taken from those bands, and is only rough.", "The change that spin–orbit coupling makes to the gap is from HSE06 made self-consistent with it.", "In our tests on 16 gaps under 4 eV, HSE06 with the coupling was 0.2 eV narrower than measured on average, and it can be 1 eV narrower in an ionic crystal.", "Coordinates of k are in the reciprocal axes of the conventional cell.", "The remaining notes are on the crystal's structure and ground state.", "Nearly all the compounds of Fr from which the hull is built are copies of like elements' compounds, so a missing competing phase is likelier than usual."], "values": {"band_gap_eV": 0.49, "gap_type": "indirect, but nearly direct", "valence_top_at": "near k = (0, 0.4, 0)", "conduction_bottom_at": "near k = (0, 0.56, 0)", "least_direct_gap_eV": 0.51, "least_direct_gap_at": "near k = (0, 0.56, 0)", "band_gap_with_spin_orbit_eV": 0.38, "gap_type_with_spin_orbit": "direct, or nearly so", "least_direct_gap_with_spin_orbit_eV": 0.38}, "structure": {"cell": {"a": 4.435, "b": 5.745, "c": 13.928}, "sites": [["Fr", "2a", 0, 0, 0], ["Fr", "2b", 0.5, 0, 0.3033], ["Tl", "2a", 0, 0, 0.7012], ["As", "2b", 0.5, 0, 0.5795]], "relaxed_in": "r²SCAN+rVV10", "starting_structure": "a guess, made by putting other elements into another crystal's structure, with its cell estimated from like compounds, by learned potentials and a fit to DFT's volumes"}, "ground_state": {"method": "r²SCAN+rVV10", "program": "dft", "energy_above_hull_meV_per_atom": 8, "band_gap_eV": 0.3, "band_gap_with_spin_orbit_eV": 0.22, "magnetic_order": "none"}, "notes_on_the_results": {"notes": ["At their nearest, the two edges' k-points lie 0.18 Å⁻¹ apart.", "The coupling changes the ground state's gap by at most a third, and on average narrows its direct gaps by under a third of the least one, so the bands are taken not to be inverted by it."]}, "run_times": {"this_property": ["HSE06 single point with band energies, 3 runs (4 atoms): from 19 s (48 k-points, bands at 8 k-points) to 31 s (90 k-points, bands at 9 k-points) on 16 vCPUs (Intel Xeon), summing to 72 s.", "HSE06+SOC single point with band energies, 3 runs (4 atoms, 90 k-points): from 82 min (bands at 2 k-points) to 2.3 h (bands at 8 k-points) on 32 vCPUs (Intel Xeon), summing to 5.4 h.", "Together these used 173 vCPU-hours."]}}